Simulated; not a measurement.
{"formula": "TiMo2Sn", "space_group": "Ama2", "property": "orbital make-up of the electronic states", "method": {"name": "r²SCAN, with Löwdin's projections of the states", "program": "our DFT code", "known_error": "In our tests on 61 crystals, our DFT code and VASP agreed within 0.05 eV on a centre and 1 point on a share nine times in ten, but another choice of orbitals often changes a share by 10 to 60% of itself, and typically moves a centre by 0.1 eV, or by 0.3 for an early metal's d and 0.7 for a metal's p."}, "notes": ["Our DFT code projects the states on free atoms' orbitals, made orthogonal by Löwdin's method, and our own script averages over energy, so counts and shares are approximate.", "A shell's centre is the mean energy of the middle 80% of its filled states, over all its element's atoms, and its marks are the means around their 10% and 90% points. Its count includes its share of the bonds, so a formally empty shell has one too.", "Energies are from the Fermi level, and states are counted down to −17 eV. A shell may have gaps between its marks, so its centre is a mean and needn't be a level. Weight in a distant band can pull a mark far out, and the centre too.", "Densities of states are of both spins, and are converged to about 5%, except beside narrow peaks and in dips. Those at the Fermi level are averaged over about 0.1 eV, so beside a steep edge they take in its tail.", "The rest of the states lies in shells that aren't named, such as most elements' outer s, or in no orbital, as between the atoms. Most metals' empty p shells aren't projected on, so their neighbours' counts and shares take in part of that weight.", "These states are calculated without spin–orbit coupling, which would split Sn 5p."], "structure": {"cell": {"a": 5.145, "b": 7.184, "c": 7.228}, "sites": [["Ti", "4b", 0.25, 0.1293, 0], ["Mo", "4a", 0, 0, 0.3865], ["Mo", "4b", 0.25, 0.3754, 0.2518], ["Sn", "4b", 0.25, 0.2578, 0.6294]], "relaxed_in": "r²SCAN", "starting_structure": "a guess, made by putting other elements into another crystal's structure, and relaxing or resizing it with learned potentials"}, "values": {"filled_shells": {"Ti 3d": {"electrons_per_atom": 2.9, "centre_eV": -1.61, "lower_mark_eV": -3.9, "upper_mark_eV": -0.3}, "Mo 4d": {"electrons_per_atom": 5.4, "centre_eV": -2.11, "lower_mark_eV": -4.3, "upper_mark_eV": -0.5}, "Sn 5s": {"electrons_per_atom": 1.2, "centre_eV": -8.58, "lower_mark_eV": -9.3, "upper_mark_eV": -5.6}, "Sn 5p": {"electrons_per_atom": 2.9, "centre_eV": -3.46, "lower_mark_eV": -5.1, "upper_mark_eV": -1.1}}, "states_at_the_fermi_level_per_eV_per_atom": 0.4, "mean_states_per_eV_per_atom_in_ranges_from_the_fermi_level": {"−1.5 to 0 eV": 0.97, "−0.3 to 0 eV": 0.69, "0 to 0.3 eV": 0.39, "0 to 1.5 eV": 0.54}, "shares_at_the_fermi_level_percent": {"Mo 4d": 52, "Ti 3d": 34, "Sn 5p": 7, "Sn 5s": 1, "the rest": 7}, "states_at_the_fermi_level_per_eV_per_atom_of_its_element": {"Ti 3d": 0.54, "Mo 4d": 0.41, "Sn 5s": 0.013, "Sn 5p": 0.1}}, "ground_state": {"method": "r²SCAN", "program": "our DFT code", "energy_above_hull_meV_per_atom": 7, "magnetic_order": "none"}, "notes_on_the_results": {"notes": ["Within 1.5 eV of the Fermi level the density of states, per eV and atom and averaged over about 0.1 eV, is highest (1.42) at −0.45 eV. It stays above half of that from −1.23 to −0.18 eV. Within 1.5 eV of the Fermi level it is lowest (0.38) at +0.05 eV."]}, "run_times": {"this_property": ["Our DFT code, r²SCAN single point with density of states (8 atoms, 7×7×7 k-mesh, 13×13×13 k-mesh for the density of states): 34 s on 16 vCPUs (AMD EPYC)."]}}